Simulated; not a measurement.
{"formula": "Y(SeO3)2", "space_group": "P2_1/c", "property": "orbital make-up of the electronic states", "method": {"name": "r²SCAN, with Löwdin's projections of the states", "program": "our DFT code", "known_error": "In our tests on 61 crystals, our DFT code and VASP agreed within 0.05 eV on a centre and 1 point on a share nine times in ten, but another choice of orbitals often changes a share by 10 to 60% of itself, and typically moves a centre by 0.1 eV, or by 0.3 for an early metal's d and 0.7 for a metal's p."}, "notes": ["Our DFT code projects the states on free atoms' orbitals, made orthogonal by Löwdin's method, and our own script averages over energy, so counts and shares are approximate.", "A shell's centre is the mean energy of the middle 80% of its filled states, over all its element's atoms, and its marks are the means around their 10% and 90% points. Its count includes its share of the bonds, so a formally empty shell has one too.", "What a shell has below the lowest energy that is counted, as in the 2s bands of N, O and F, is left out, so its count can be short.", "Energies are from the valence-band top, and states are counted down to −12 eV. A shell may have gaps between its marks, so its centre is a mean and needn't be a level. Weight in a distant band can pull a mark far out, and the centre too.", "The shares of the highest filled and the lowest empty state are means over any states that are degenerate with them. Those within 0.3 eV can differ, since a flatter band nearby can outweigh that state.", "The rest of the states lies in shells that aren't named, such as most elements' outer s, or in no orbital, as between the atoms. Most metals' empty p shells aren't projected on, so their neighbours' counts and shares take in part of that weight.", "The d shell of Y is wide enough to take in part of the neighbours' states, so its weight in the filled states can be too high.", "These states are calculated without spin–orbit coupling, which would split Se 4p.", "The remaining notes are on the crystal's structure and ground state.", "r²SCAN can choose the wrong magnetic order, or give one to a crystal that really has none."], "caution": "The crystal's structure or ground state is in some doubt; see the notes after the results.", "values": {"filled_shells": {"Y 4d": {"electrons_per_atom": 1.1, "centre_eV": -3.39, "lower_mark_eV": -6.9, "upper_mark_eV": -1.2}, "Se 4p": {"electrons_per_atom": 2.0, "centre_eV": -4.84, "lower_mark_eV": -6.3, "upper_mark_eV": -1.2}, "O 2p": {"electrons_per_atom": 4.8, "centre_eV": -2.62, "lower_mark_eV": -6.0, "upper_mark_eV": -0.7}}, "shares_within_0.3_eV_of_the_valence_band_top_percent": {"O 2p": 71, "Se 4p": 13, "Y 4d": 2, "the rest": 14}, "shares_within_0.3_eV_of_the_conduction_band_bottom_percent": {"O 2p": 64, "Se 4p": 16, "Y 4d": 3, "the rest": 17}, "shares_of_the_highest_filled_state_percent": {"O 2p": 70, "Se 4p": 14, "Y 4d": 2, "the rest": 15}, "shares_of_the_lowest_empty_state_percent": {"O 2p": 65, "Se 4p": 14, "Y 4d": 2, "the rest": 19}}, "structure": {"cell": {"a": 6.953, "b": 10.788, "c": 8.789, "beta": 127.39}, "sites": [["Y", "4e", 0.2455, 0.0894, 0.4918], ["Se", "4e", 0.1807, 0.7101, 0.9183], ["Se", "4e", 0.2781, 0.0896, 0.0873], ["O", "4e", 0.0004, 0.0969, 0.5902], ["O", "4e", 0.0266, 0.7579, 0.1821], ["O", "4e", 0.1217, 0.0835, 0.1748], ["O", "4e", 0.3939, 0.6047, 0.9649], ["O", "4e", 0.4262, 0.2243, 0.1581], ["O", "4e", 0.4921, 0.519, 0.6904]], "relaxed_in": "r²SCAN", "starting_structure": "a guess, made by putting other elements into another crystal's structure, and relaxing or resizing it with learned potentials"}, "ground_state": {"method": "r²SCAN", "program": "our DFT code", "energy_above_hull_meV_per_atom": 86, "magnetic_order": "antiferromagnetic"}, "notes_on_the_results": {"notes": ["The remaining notes are on the crystal's structure and ground state.", "Where a spin is spread over several atoms, as here, the gap in r²SCAN was typically about half of HSE06's in our tests."]}, "run_times": {"this_property": ["Our DFT code, r²SCAN single point with density of states (36 atoms, 75 k-points, 384-point k-mesh for the density of states, spin-polarised): 8.7 min on 16 vCPUs (AMD EPYC)."]}}